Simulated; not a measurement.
{"material": "amorphous Al₆₇Ta₂₆Si₇ oxide", "family": "silicate, aluminate and oxynitride glasses", "design": {"Al": 67, "Mg": 0, "Sr": 0, "La": 0, "Y": 0, "Sc": 0, "Ta": 26, "Ti": 0, "nitrogen": 0}, "nominal_atomic_percent": {"Al": 23.97, "Ta": 9.3, "Si": 2.5, "O": 64.22}, "method": "One small cell of this glass, which a learned potential quenched from the melt. r²SCAN in the DFT code relaxed the atoms without spin, in a cell whose volume the potential had set, and HSE06 was run on the result. A gap lies between a cell's highest filled and lowest empty levels at Γ, so tail and defect states count. The formation energy is from the elements' crystals and O₂ and N₂ molecules, with no correction. The quench is many orders of magnitude faster than any real melt's, and the glass has no hydrogen or pores, so a deposited film may be denser or lighter. This composition may crystallise or unmix when it is really melted.", "check_against_measurements": "None of these values has been checked against measurements.", "atoms_in_the_cell": {"Al": 19, "O": 50, "Si": 2, "Ta": 7}, "shows_crystalline_order": false, "formation_energy_ev_per_atom": -3.046, "r2scan_gap_ev": 3.561, "hse06_gap_ev": 4.726, "relaxation": {"converged": true, "steps": 8, "energy_change_ev": -0.14, "largest_force_left_ev_per_angstrom": 0.012}, "structure_from_the_learned_potential": {"cubic_cell_side_angstrom": 9.991, "positions_angstrom": {"Al": [[4.225, 1.391, 0.526], [2.782, 6.67, 9.17], [1.735, 1.576, 3.013], [9.799, 3.352, 1.442], [7.916, 3.995, 4.629], [6.711, 2.101, 2.946], [1.448, 1.176, 6.097], [5.973, 1.972, 7.148], [5.968, 5.156, 2.124], [0.536, 5.414, 3.247], [4.47, 0.068, 2.97], [4.186, 2.235, 5.036], [0.337, 8.721, 3.674], [4.934, 4.153, 9.168], [7.068, 2.572, 0.191], [8.412, 6.797, 5.175], [8.715, 0.481, 1.616], [7.98, 9.911, 8.512], [5.84, 5.022, 6.322]], "O": [[9.808, 0.677, 5.639], [5.486, 3.259, 6.009], [8.063, 0.955, 9.916], [5.254, 9.231, 1.634], [4.339, 5.912, 5.468], [0.479, 4.714, 8.179], [4.494, 5.744, 2.845], [5.837, 5.227, 8.036], [3.653, 3.644, 4.214], [3.54, 2.82, 9.7], [4.166, 8.705, 4.063], [2.03, 7.282, 7.732], [4.29, 7.236, 9.82], [9.496, 9.194, 7.96], [5.896, 4.255, 0.649], [8.23, 3.709, 9.297], [4.009, 0.21, 9.163], [7.64, 0.399, 3.083], [7.379, 0.877, 7.043], [0.323, 7.208, 2.772], [0.859, 3.119, 2.846], [6.67, 6.533, 5.453], [7.805, 2.251, 4.642], [5.267, 1.356, 3.909], [7.799, 4.454, 6.383], [0.418, 0.29, 2.74], [3.184, 4.981, 8.851], [8.755, 8.444, 4.529], [8.296, 2.463, 1.765], [0.771, 2.756, 0.102], [1.404, 7.061, 0.213], [6.719, 4.02, 3.301], [8.977, 8.758, 1.084], [5.891, 2.557, 8.756], [3.199, 0.993, 2.039], [4.422, 1.142, 6.667], [9.775, 5.123, 1.587], [2.133, 9.911, 7.178], [8.619, 6.484, 9.339], [5.805, 1.803, 1.337], [4.362, 8.54, 7.027], [9.351, 6.773, 6.666], [6.498, 9.163, 5.393], [1.289, 8.446, 5.125], [6.772, 8.713, 9.018], [2.055, 5.652, 4.003], [1.747, 2.509, 7.205], [6.76, 6.687, 1.569], [2.475, 1.401, 4.674], [9.049, 5.334, 4.279]], "Si": [[3.59, 5.222, 4.08], [3.724, 9.941, 7.611]], "Ta": [[9.694, 7.044, 0.862], [5.86, 7.948, 0.465], [8.016, 0.356, 5.047], [1.876, 3.449, 8.777], [5.108, 7.905, 5.428], [0.716, 8.207, 6.892], [8.622, 5.039, 8.108]]}}, "structure_relaxed_by_dft": {"cubic_cell_side_angstrom": 9.991, "positions_angstrom": {"Al": [[4.262, 1.342, 0.529], [2.732, 6.671, 9.2], [1.76, 1.57, 3.02], [9.819, 3.362, 1.478], [7.899, 4.008, 4.657], [6.725, 2.116, 2.954], [1.474, 1.16, 6.109], [5.973, 1.986, 7.146], [5.981, 5.179, 2.104], [0.521, 5.462, 3.256], [4.488, 0.072, 2.983], [4.189, 2.259, 5.034], [0.349, 8.731, 3.676], [4.916, 4.139, 9.194], [7.071, 2.583, 0.182], [8.41, 6.819, 5.183], [8.715, 0.492, 1.604], [7.984, 9.892, 8.508], [5.8, 5.027, 6.33]], "O": [[9.824, 0.714, 5.619], [5.46, 3.26, 6.008], [8.072, 0.963, 9.903], [5.266, 9.273, 1.616], [4.342, 5.927, 5.424], [0.51, 4.671, 8.143], [4.5, 5.749, 2.812], [5.667, 5.239, 8.022], [3.637, 3.649, 4.19], [3.546, 2.759, 9.689], [4.18, 8.694, 4.075], [2.039, 7.239, 7.707], [4.236, 7.244, 9.849], [9.487, 9.174, 7.931], [5.92, 4.251, 0.644], [8.232, 3.711, 9.256], [4.046, 0.166, 9.165], [7.653, 0.409, 3.09], [7.383, 0.885, 7.018], [0.255, 7.223, 2.781], [0.886, 3.093, 2.85], [6.673, 6.549, 5.458], [7.813, 2.261, 4.636], [5.279, 1.368, 3.913], [7.742, 4.462, 6.406], [0.442, 0.286, 2.738], [3.108, 4.966, 8.989], [8.777, 8.485, 4.58], [8.312, 2.469, 1.76], [0.755, 2.748, 0.106], [1.34, 7.103, 0.217], [6.727, 4.045, 3.303], [8.971, 8.777, 1.061], [5.9, 2.557, 8.757], [3.217, 0.984, 2.045], [4.429, 1.133, 6.679], [9.771, 5.126, 1.613], [2.143, 9.885, 7.188], [8.62, 6.445, 9.329], [5.826, 1.81, 1.343], [4.383, 8.522, 7.043], [9.381, 6.751, 6.653], [6.495, 9.151, 5.377], [1.306, 8.433, 5.117], [6.77, 8.702, 9.018], [2.06, 5.681, 3.954], [1.813, 2.493, 7.21], [6.76, 6.72, 1.517], [2.49, 1.379, 4.68], [9.037, 5.348, 4.295]], "Si": [[3.591, 5.23, 4.043], [3.74, 9.934, 7.61]], "Ta": [[9.633, 7.054, 0.868], [5.817, 7.962, 0.443], [8.032, 0.362, 5.065], [1.897, 3.405, 8.815], [5.111, 7.897, 5.435], [0.722, 8.18, 6.885], [8.689, 5.022, 8.092]]}}, "run_times": ["a learned potential's quench at 7 K/ps in LAMMPS, 4 melts to a run, 4 runs (397 to 402 atoms): 3,402 to 3,437 s each on 4 vCPUs (AMD EPYC).", "a learned potential's quench of 6 small cells in LAMMPS (78 atoms): 294 s on 4 vCPUs (AMD EPYC).", "r²SCAN relaxation, 6 runs (78 to 79 atoms): 15 to 103 s each on 16 vCPUs (AMD EPYC).", "r²SCAN single point, 6 runs (78 to 79 atoms): 5 to 10 s each on 16 vCPUs (AMD EPYC, Intel Xeon).", "HSE06 single point, 6 runs (78 to 79 atoms): 15 to 30 s each on 16 vCPUs (AMD EPYC)."]}